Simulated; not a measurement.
{"title": "Pt dissolved in NbB₂", "series": ["Guests in NbB₂, between the sites", "Guests in NbB₂, on the B site", "Guests in NbB₂, on the Nb site", "Pt in conducting borides, oxides and phosphides, between the sites", "Pt in conducting borides, oxides and phosphides, on a metal's site", "Pt in conducting borides, oxides and phosphides, on a non-metal's site"], "method": "Plane-wave PAW DFT in our DFT code, in a neutral periodic cell of the ideal crystal, of fixed size, at 0 K, with no zero-point energy or spin–orbit coupling. The learned potential PET-OMat-S 1.0 proposed starting structures, and gives none of the values. r²SCAN relaxed them with quicker settings: a 2×2×2 k-mesh, a smearing of 0.2 eV, coarser grids, larger cores for a host's late metals, and plane waves that fade out around 390 eV. r²SCAN's energies are single points at those structures, on a 6×6×5 mesh (interpolated from a coarser one) with that cutoff at 570 eV and a search for lower electronic and magnetic states, and are extrapolated from a smearing of 0.1 eV to none. PBEsol, RPBE and optB86b-vdW gave single points on the coarse mesh, with spin only where r²SCAN has moments and with those structures stretched to each one's own lattice, and take r²SCAN's correction for the mesh.", "definitions": "A solution energy is that of putting one guest atom in the crystal, and is positive where that costs energy. The guest comes from face-centred cubic Pt. A removed host atom joins its own pure element (body-centred cubic Nb; α-rhombohedral B), so energies for different sites aren't for one equilibrium. A relaxation volume is by how much the defect would swell the crystal at a fixed shape (which the bulk modulus also assumes), from the cell's pressure. The strain energy is roughly what that swelling would take off the solution energy, and hasn't been taken off.", "known_errors": "These solution energies haven't been checked against measurements. In tests, a final mesh 1.6 times as dense moved 9 solution energies by 0.03 eV on average (0.9% of their size, and 0.06 eV at most). Cells of twice the size moved 15 solution energies by 0.05 eV on average (1.4% of their size, and 0.19 eV at most). VASP in our DFT code's place moved 9 solution energies by 0.01 eV on average (0.3% of their size, and 0.03 eV at most).", "host": {"name": "NbB₂", "structure": "AlB₂ type", "space_group": "P6/mmm (191)", "r²SCAN lattice constants, Å": [3.102, 3.102, 3.324], "r²SCAN bulk modulus, GPa": 297, "supercell": "192 sites, at least 12.41 Å from their images", "formation energy, eV per atom": {"r²SCAN": -0.75, "PBEsol": -0.79, "RPBE": -0.71, "optB86b-vdW": -0.74}, "r²SCAN mean Bader charges, e": {"Nb": 1.42, "B": -0.71}}, "sites": {"on the Nb site": {"solution energy, eV": {"against pure Nb": {"r²SCAN": 3.78, "PBEsol": 3.89, "RPBE": 3.63, "optB86b-vdW": 3.75}}, "agreement": "r²SCAN, PBEsol, RPBE and optB86b-vdW put it from 3.63 to 3.89 eV, a spread of 7% of r²SCAN's value.", "in r²SCAN": {"guest's nearest atoms' distances, Å": {"B": [2.18, 2.18, 2.18, 2.19, 2.52, 2.53, 2.53, 2.53], "Nb": [2.64]}, "guest's Bader charge, e": -0.4, "guest's Bader volume, Å³": 15.3, "guest's moment, μB": 0.0, "relaxation volume, Å³": 3.9, "those distances in the perfect crystal, Å": {"B": [2.44, 2.44, 2.44, 2.44, 2.44, 2.44, 2.44, 2.44, 2.44, 2.44, 2.44, 2.44], "Nb": [3.1, 3.1, 3.1, 3.1, 3.1, 3.1]}, "guest's distance from the site, Å": 0.62, "largest move of a host atom, Å": 0.16, "strain energy of the fixed cell, eV": 0.01, "atoms around the guest (x y z from it, Å)": "B -0.95 -0.92 1.74; B -0.94 0.92 1.74; B -0.94 -0.92 -1.74; B -0.94 0.92 -1.74; B 0.64 -1.78 1.67; B 0.64 -1.78 -1.68; B 0.64 1.78 1.67; B 0.64 1.78 -1.68; Nb -2.64 0.00 0.00; B 2.17 -0.88 1.66; Nb -0.95 -2.71 0.00; B 2.17 0.89 1.66; B 2.17 -0.88 -1.67; Nb -0.95 2.72 0.00; B 2.17 0.89 -1.67; Nb 0.64 0.00 3.37; Nb 2.17 -2.67 0.00; Nb 0.64 0.00 -3.38; Nb 2.17 2.67 0.00; B -2.49 -1.79 1.66; B -2.49 1.79 1.66; B -2.49 -1.79 -1.67"}}, "on the B site": {"solution energy, eV": {"against pure B": {"r²SCAN": 2.03, "PBEsol": 2.32, "RPBE": 2.12, "optB86b-vdW": 2.22}}, "agreement": "r²SCAN, PBEsol, RPBE and optB86b-vdW put it from 2.03 to 2.32 eV, a spread of 14% of r²SCAN's value.", "in r²SCAN": {"guest's nearest atoms' distances, Å": {"B": [2.01, 2.01, 2.01]}, "guest's Bader charge, e": -1.66, "guest's Bader volume, Å³": 17.1, "guest's moment, μB": 0.0, "relaxation volume, Å³": 16.1, "those distances in the perfect crystal, Å": {"B": [1.79, 1.79, 1.79]}, "guest's distance from the site, Å": 0.0, "largest move of a host atom, Å": 0.22, "strain energy of the fixed cell, eV": 0.14, "atoms around the guest (x y z from it, Å)": "B -1.74 1.01 0.00; B 1.74 1.01 0.00; B 0.00 -2.01 0.00; Nb 0.00 1.90 1.81; Nb 0.00 1.90 -1.81; Nb -1.64 -0.96 1.80; Nb 1.64 -0.96 1.80; Nb 1.64 -0.96 -1.80; Nb -1.64 -0.96 -1.80; B 1.57 2.72 0.00; B -1.57 2.72 0.00; B 3.14 0.00 0.00; B -3.14 0.00 0.00; B 1.57 -2.72 0.00; B -1.57 -2.72 0.00; B 0.00 0.00 3.33; B 0.00 0.00 -3.33"}}, "added, as an interstitial": {"solution energy, eV": {"r²SCAN": 6.58, "PBEsol": 6.85, "RPBE": 6.47, "optB86b-vdW": 6.62}, "agreement": "r²SCAN, PBEsol, RPBE and optB86b-vdW put it from 6.47 to 6.85 eV, a spread of 6% of r²SCAN's value.", "in r²SCAN": {"form": "The guest is on a site of B, 0.02 Å from its centre. Empty or shared site: B (1.8 Å from the guest). An atom of B (2.1 Å from the guest) lies off the sites, 1.55 Å from an atom of B. An atom of B (2.1 Å from the guest) lies off the sites, 1.55 Å from an atom of B.", "guest's nearest atoms' distances, Å": {"B": [2.02, 2.02, 2.08, 2.08]}, "guest's moment, μB": 0.0, "relaxation volume, Å³": 25.6, "atoms around the guest (x y z from it, Å)": "B 1.76 0.98 0.00; B 0.03 -2.02 0.00; B -1.68 0.96 -0.78; B -1.68 0.96 0.78; Nb 1.65 -0.96 1.81; Nb 1.65 -0.96 -1.81; Nb 0.05 1.89 -1.88; Nb 0.05 1.89 1.88; Nb -1.61 -1.00 -1.88; Nb -1.61 -1.00 1.88; B -1.58 2.57 0.00; B -3.02 0.07 0.00; B 1.58 2.69 0.00; B -1.54 -2.72 0.00; B 3.16 -0.01 0.00; B 1.59 -2.73 0.00; B 0.02 -0.02 3.36; B 0.02 -0.02 -3.37", "strain energy of the fixed cell, eV": 0.34}}}, "notes_on_the_results": {"doubts": ["In r²SCAN this ideal crystal would gain by forming vacancies at any chemical potentials, so a real one probably differs from it, and nothing is given for an equilibrium."]}, "run_times": ["r²SCAN relaxation of the perfect supercell, in our DFT code (192 atoms): 84 s on 16 vCPUs (AMD EPYC).", "r²SCAN single points at the full cutoff, on the fine mesh with a search for lower electronic states, and on the coarse mesh, in our DFT code, 7 runs (192 to 193 atoms): 38 to 45 s each on one H100.", "single points in PBEsol, RPBE, optB86b-vdW, in our DFT code, 4 runs (192 to 193 atoms): 13 to 31 s each on one H100.", "relaxations of a reference crystal or molecule in each functional, in our DFT code, 8 runs (1 to 36 atoms): 7 to 83 s each on 8 vCPUs (AMD EPYC, AMD EPYC 9755, Intel Xeon 6975P-C).", "a search for single sites' forms with the learned potential PET-OMat-S 1.0, which only proposes structures, 2 runs (192 atoms): 135 to 141 s each on 4 vCPUs (AMD EPYC).", "r²SCAN relaxations of one site, in our DFT code, 2 runs (192 atoms): 112 to 136 s each on 8 vCPUs (AMD EPYC 9755).", "a search for forms and paths with the learned potential PET-OMat-S 1.0, which only proposes structures (193 atoms): 2,615 s on 8 vCPUs (AMD EPYC).", "a stretch of the search for the lowest path, which is many r²SCAN relaxations and elastic bands, in our DFT code, 2 runs (193 atoms): 1,048 to 1,872 s each on one H100.", "a search for forms and paths with the learned potential PET-MAD-S 1.6, which only proposes structures (193 atoms): 8,008 s on 8 vCPUs (Intel Xeon)."]}